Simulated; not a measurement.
{"formula": "LiUVO6", "space_group": "P-1", "property": "Bader charges", "method": {"name": "r²SCAN, with Bader's analysis of the density", "program": "our DFT code", "known_error": "In our tests on over 100 crystals, our DFT code's and VASP's mean charges of an element differed by 0.01 e in the median, and by about 0.3 e at most, in perchlorates, where our DFT code's match a calculation with all the electrons."}, "notes": ["Sites are numbered by element in the order of the structure's list, and are given only where an element's atoms differ by 0.05 e or more.", "A Bader charge is not an oxidation state: in a salt it's usually smaller, and in an alloy it also counts how the atoms share the space.", "Our own script averages the atoms' charges, and gives any maximum of the density on a bond between two like atoms of a non-metal or metalloid to those atoms.", "The values leave out spin–orbit coupling.", "The remaining notes are on the crystal's structure and ground state.", "Where empty 5f levels set the gap, that in r²SCAN can be far narrower than a hybrid functional's, and we haven't tested it against measurement.", "With spin–orbit coupling a gap in r²SCAN is usually too narrow, so it needn't be nearer the real one than the gap without."], "structure": {"cell": {"a": 5.57, "b": 5.497, "c": 9.633, "alpha": 86.75, "beta": 79.38, "gamma": 84.64}, "sites": [["Li", "2i", 0.093, 0.5057, 0.2419], ["U", "1a", 0, 0, 0], ["U", "1h", 0.5, 0.5, 0.5], ["V", "2i", 0.3767, -0.0004, 0.2604], ["O", "2i", 0.1116, 0.7017, 0.064], ["O", "2i", 0.1501, 0.1537, 0.1803], ["O", "2i", 0.2127, 0.4791, 0.6215], ["O", "2i", 0.3019, 0.7187, 0.3376], ["O", "2i", 0.3606, 0.039, 0.8594], ["O", "2i", 0.4218, 0.1794, 0.388]], "relaxed_in": "r²SCAN", "starting_structure": "a guess, made by putting other elements into another crystal's structure, and relaxing or resizing it with learned potentials"}, "values": {"mean_charges_e": {"Li": 0.92, "U": 3.09, "V": 2.28, "O": -1.05}, "charges_of_unlike_sites_e": {"O1": -0.99, "O2": -1.12, "O3": -0.99, "O4": -1.12, "O5": -1.03, "O6": -1.04}, "mean_basin_volumes_Å3": {"Li": 3.4, "U": 15.0, "V": 7.6, "O": 17.9}}, "ground_state": {"method": "r²SCAN", "program": "our DFT code", "energy_above_hull_meV_per_atom": 0, "magnetic_order": "none"}, "notes_on_the_results": {"notes": ["The basins leave out 7% of the cell, where the density is under 0.001 electrons per bohr³."]}, "run_times": {"this_property": ["Our DFT code, r²SCAN single point with Bader charges (18 atoms, 147 k-points): 28 s on 16 vCPUs (Intel Xeon)."]}}